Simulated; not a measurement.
{"formula": "YMg11Pt", "space_group": "C2/m", "property": "Bader charges", "method": {"name": "r²SCAN, with Bader's analysis of the density", "program": "our DFT code", "known_error": "In our tests on over 100 crystals, our DFT code's and VASP's mean charges of an element differed by 0.01 e in the median, and by about 0.3 e at most, in perchlorates, where our DFT code's match a calculation with all the electrons."}, "notes": ["Sites are numbered by element in the order of the structure's list, and are given only where an element's atoms differ by 0.05 e or more.", "A Bader charge is not an oxidation state: in a salt it's usually smaller, and in an alloy it also counts how the atoms share the space.", "Our own script averages the atoms' charges, and gives any maximum of the density on a bond between two like atoms of a non-metal or metalloid to those atoms.", "Electrons between the atoms, as in an electride, count as an atom's unless the density has a maximum there.", "The values leave out spin–orbit coupling."], "structure": {"cell": {"a": 5.677, "b": 14.228, "c": 7.571, "beta": 111.11}, "sites": [["Y", "2a", 0, 0, 0], ["Mg", "2c", 0, 0, 0.5], ["Mg", "4e", 0.25, 0.25, 0], ["Mg", "8j", 0.0962, 0.3983, 0.2184], ["Mg", "8j", 0.1949, 0.1666, 0.3603], ["Pt", "2d", 0, 0.5, 0.5]], "relaxed_in": "r²SCAN", "starting_structure": "a guess, made by putting other elements into a known structure and scaling its cell"}, "values": {"mean_charges_e": {"Y": 1.37, "Mg": 0.85, "Pt": -6.64}, "charges_of_unlike_sites_e": {"Mg1": 1.16, "Mg2": 0.53, "Mg3": 0.94, "Mg4": 0.85}, "mean_basin_volumes_Å3": {"Y": 22.1, "Mg": 13.6, "Pt": 74.0}, "electrons_outside_the_atoms_per_formula_unit": 4.14}, "ground_state": {"method": "r²SCAN", "program": "our DFT code", "energy_above_hull_meV_per_atom": 36, "magnetic_order": "none"}, "notes_on_the_results": {"notes": ["The density has maxima away from the nuclei, whose 4.14 electrons per formula unit belong to no atom.", "The basins leave out 14% of the cell, where the density is under 0.001 electrons per bohr³ or belongs to no atom."]}, "run_times": {"this_property": ["Our DFT code, r²SCAN single point with Bader charges (13 atoms, 375 k-points): 57 s on 16 vCPUs (AMD EPYC)."]}}